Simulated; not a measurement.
{"property": "local vibrational modes of a defect", "host": "θ-Al₂O₃", "formula": "Al2O3", "defect": "Hf on a site of Al paired with an interstitial H", "symbol": "Hf_Al–H_i", "charge": "-2", "space_group_of_the_host": "C2/m", "series": ["Local modes of an interstitial H paired with another defect, in θ-Al₂O₃", "Local modes of Hf_Al–H_i in θ-Al₂O₃, by charge", "Local modes of Hf_Al–H_i(-2) across hosts"], "method": "Every value is calculated by DFT, and not measured, in the plane-wave PAW program VASP 6.6.1, and is in the meta-GGA r²SCAN unless it's under another method's name. The cell has 190 sites, on the lattice of r²SCAN in our DFT code, with one mean-value k-point, a cutoff of 500 eV and the PAW files Al, H_GW, Hf_sv_GW and O_GW_new. Its charge has a uniform background, and its forces no correction for that. Each run began with a rough one in PBEsol, from neutral atoms, whose mismatch in charge can set off a BRMIX warning there. The form and spin that it starts from were the lowest at this charge in HSE06, in a search of many sites, shapes and spins in our DFT code, on an earlier build, in which this charge is stable for some Fermi levels. That leaves out states whose carrier spreads into the host's bands. Such a search misses a lower form in about 4% of cases. r²SCAN relaxed that start, and moved the light atom (H#1) by ±0.02 Å along three axes. The other force constants began as the perfect supercell's in r²SCAN, with guessed springs for new bonds. Those that a local mode needs were then calculated, by further moves along it, until at least 95% of it lay along calculated moves. That analysis is by our own code. To compare methods, r²SCAN, the screened hybrid HSE06 and the GGAs PBEsol and RPBE were each set to relax the defect in a cell of 100 sites with one k-point, and to move it there along the highest of those modes, up to three (only the highest of a degenerate set), allowing for a small change in their shape. All keep that one lattice. Each method's own would change its values. There is no dispersion term, spin–orbit coupling, temperature or zero-point expansion of the lattice.", "lab_check": "For modes of H, r²SCAN passed a check against 43 measured lines, mostly stretches, in Si, Ge, III–V and II–VI compounds and oxides. Taking the anharmonic fundamental where one is given, it was 3.3% off on average and 12% at worst, and its changes between defects in one host were 15% off, with the right sign in all 61 that were over 3%. Ten of those stretches have only a harmonic value, which was 5% too high on average. With the same anharmonic shifts, HSE06 was about 4% off (mostly too high), PBEsol 6% (mostly too low) and RPBE 3%. Over both H and heavier atoms, 45 isotope shifts were 4.6% off. Most of the measured lines were read in abstracts, reviews and tables, and no mode in a gap of the host's bands was among them.", "known_error": "Most defects' modes in such crystals differ by under 3% between this cell and a smaller one. But among those for which the smaller was given up, as here, they differed by up to 15%, and no cell larger than this one was tried. Harder PAW files at 950 eV changed 115 defects' modes by 0.5% on average and 7% at most. Moving every atom changed three defects' by at most 0.2%. A mode near a band's edge can count as local in one cell and not in another, and one can be missed if it's weakly localised, above all in a gap, or if it lies mostly on a displaced neighbour. Under 1,000 cm⁻¹ HSE06's values, which come from its forces, are now and then rough. ", "definitions": "A local mode here lies outside the perfect crystal's phonon bands (over 1% above their top, or in a gap and 2.5% clear of them), and has at least 30% of its kinetic energy on the light atoms and their neighbours. The defect's other atoms may have modes of their own, which are given apart, and only where they were calculated and lie over 2% above the bands. The point group is that of the atoms within about 3 Å of the defect, to 0.05 Å. Modes that it makes degenerate are given as one, at their mean, since the cell's shape and its k-points can split them, and can lower the point group too. Wavenumbers are harmonic unless they're called anharmonic, and are for each element's commonest isotope. Whether a mode shows in infrared absorption or Raman scattering isn't calculated. A light atom's force constants and own wavenumbers are with every other atom held, along its three principal axes, and aren't lines of a spectrum. Its quartiles are those of the wavenumbers among which its kinetic energy along that axis is shared once all atoms move. Inside the host's bands these are rough, since they rest mostly on the perfect crystal's force constants, and are no sharp lines. A small v is a vacancy.", "notes": ["In the search this charge was stable over less than 0.15 eV of Fermi levels in HSE06 and not stable in r²SCAN, so it may not occur in equilibrium.", "A smaller cell, of 100 sites, was tried first and given up. A light atom's bond came out 0.6% off the search's."], "structure_in_r²SCAN": {"shape": "One H lies between the sites, with 2 Al at 1.75 to 1.76 Å and 1 Hf at 1.97 Å. One Hf lies 0.48 Å from a 6-fold site of Al, with 1 H at 1.97 Å and 6 O at 2.04 to 2.36 Å. Those two atoms are 1.97 Å apart.", "point_group": "Cs", "atoms_Å": {"H#1": "0.000 0.000 0.000", "Al#2": "-0.891 -1.360 -0.645", "Al#3": "-0.896 1.363 -0.649", "Hf#4": "-0.439 0.000 1.920", "O#5": "-0.611 1.829 1.024"}, "largest_force_left_eV/Å": 0.008}, "electrons_in_r²SCAN": {"net_spin_μB": 0, "least_gap_within_one_spin_at_the_k_point_eV": 1.58, "energies_of_other_net_spins_above_it_unrelaxed_with_100_sites_and_one_k_point_eV": {"2 μB": 0.79}}, "top_of_the_host's_phonon_bands_in_r²SCAN": "955 cm⁻¹, from the force constants of a perfect cell of 190 sites. Those lack the long-range field of the longest longitudinal optical waves, which may lie higher, or in a gap. Without that field a gap among the optical bands can also close, and a mode in it then isn't listed.", "local_modes": [{"r²SCAN_wavenumber_cm⁻¹": 1699, "degeneracy": 1, "lies": "78% above the host's phonon bands", "shares_of_its_kinetic_energy": {"H#1": 0.97}, "moves_for_a_longest_of_1": {"H#1": "-0.01 -1.00 -0.03"}, "changes_of_bonds_with_those_moves": {"H#1–Al#2": -0.8, "H#1–Al#3": 0.77, "H#1–O#5": 0.87}, "isotopes_in_r²SCAN": [{"change": "D in place of H at H#1", "wavenumber_cm⁻¹": 1223, "shift_cm⁻¹": -476.2, "ratio_of_H's_to_D's": 1.389}], "by_method_with_100_sites_and_one_k_point_cm⁻¹": {"r²SCAN": 1717, "HSE06": 1697, "PBEsol": 1622, "RPBE": 1661}, "methods'_range_as_%_of_their_mean": 5.7}, {"r²SCAN_wavenumber_cm⁻¹": 1497, "degeneracy": 1, "lies": "57% above the host's phonon bands", "shares_of_its_kinetic_energy": {"H#1": 0.97}, "moves_for_a_longest_of_1": {"H#1": "-0.20 0.03 -0.98"}, "changes_of_bonds_with_those_moves": {"H#1–Al#2": -0.45, "H#1–Al#3": -0.49, "H#1–Hf#4": 0.91, "H#1–O#5": 0.4}, "isotopes_in_r²SCAN": [{"change": "D in place of H at H#1", "wavenumber_cm⁻¹": 1082, "shift_cm⁻¹": -415.3, "ratio_of_H's_to_D's": 1.384}], "by_method_with_100_sites_and_one_k_point_cm⁻¹": {"r²SCAN": 1490, "HSE06": 1485, "PBEsol": 1436, "RPBE": 1458}, "methods'_range_as_%_of_their_mean": 3.7}, {"r²SCAN_wavenumber_cm⁻¹": 1282, "degeneracy": 1, "lies": "34% above the host's phonon bands", "shares_of_its_kinetic_energy": {"H#1": 0.97}, "moves_for_a_longest_of_1": {"H#1": "0.98 -0.01 -0.20"}, "changes_of_bonds_with_those_moves": {"H#1–Al#2": 0.43, "H#1–Al#3": 0.44, "H#1–Hf#4": 0.42, "H#1–O#5": 0.38}, "isotopes_in_r²SCAN": [{"change": "D in place of H at H#1", "no_value": "It then mixes with other modes, or no longer counts as local."}], "by_method_with_100_sites_and_one_k_point_cm⁻¹": {"r²SCAN": 1299, "HSE06": 1294, "PBEsol": 1230, "RPBE": 1275}, "methods'_range_as_%_of_their_mean": 5.4}], "light_atoms_in_r²SCAN": [{"atom": "H#1", "neighbours_Å": {"Al#2": 1.75, "Al#3": 1.755, "Hf#4": 1.97, "O#5": 2.183}, "principal_axes": [{"axis": "-0.01 -1.00 -0.03", "force_constant_eV/Å²": 10.5, "own_wavenumber_cm⁻¹": 1680, "quartiles_cm⁻¹": [1700, 1700, 1700]}, {"axis": "0.19 -0.03 0.98", "force_constant_eV/Å²": 8.09, "own_wavenumber_cm⁻¹": 1477, "quartiles_cm⁻¹": [1500, 1500, 1500]}, {"axis": "0.98 -0.01 -0.19", "force_constant_eV/Å²": 5.94, "own_wavenumber_cm⁻¹": 1266, "quartiles_cm⁻¹": [1280, 1280, 1280]}], "harmonic_zero_point_energy_saved_by_D_meV": 80}], "bonds_by_method_with_100_sites_and_one_k_point_Å": {"mean from H#1 to Al#2 and Al#3": {"r²SCAN": 1.747, "HSE06": 1.756, "PBEsol": 1.777, "RPBE": 1.762}}, "host_crystal": {"primitive_cell_Å": ["0.0000 2.9100 0.0000", "-1.3533 0.0000 5.4554", "5.9045 -1.4550 -0.0128"], "supercell_matrices": {"190 sites": [[4, -1, 0], [1, -1, -2], [3, 2, 1]], "100 sites": [[-2, 1, 1], [-3, -1, -1], [0, -2, 0]]}}, "run_times": ["r²SCAN relaxation, force constants and local modes, in VASP, in the small cell (101 atoms): 2,322 s on 16 vCPUs (AMD EPYC).", "r²SCAN relaxation, force constants and local modes, in VASP, in the main cell (191 atoms): 6,437 s on 16 vCPUs (AMD EPYC).", "r²SCAN relaxation and displacements, in VASP, in the small cell (101 atoms): 1,462 s on 16 vCPUs (AMD EPYC).", "HSE06 relaxation and displacements, in VASP, in the small cell (101 atoms): 1,896 s on 32 vCPUs (Intel Xeon).", "PBEsol relaxation and displacements, in VASP, in the small cell (101 atoms): 477 s on 16 vCPUs (AMD EPYC).", "RPBE relaxation and displacements, in VASP, in the small cell (101 atoms): 723 s on 16 vCPUs (AMD EPYC).", "r²SCAN single point at another spin, in VASP, in the small cell (101 atoms): 146 s on 16 vCPUs (AMD EPYC)."]}